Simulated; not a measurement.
{"formula": "Sc4NiGe3", "space_group": "Pmm2", "property": "plasma frequency and Fermi velocity", "method": {"name": "r²SCAN", "program": "The DFT code and BoltzTraP2 26.3.1", "known_error": "In our tests on 28 metals, its plasma frequencies missed the measured ones by 13% in the median and were mostly too high, most of all in the magnets Fe and FeSn, at 1.7 and 2.6 times the measured."}, "notes": ["BoltzTraP2 interpolated the bands from 608 irreducible k-points. The sums over the Fermi surface are at 300 K, without spin–orbit coupling. The plasma frequency is Drude's, unscreened. All electrons are taken to have one mean free path λ, which isn't calculated. Correlations that make electrons heavier are left out."], "values": {"plasma_frequency_eV": 2.85, "rms_fermi_velocity_1e5_m_per_s": 2.84, "resistivity_times_mean_free_path_1e-16_ohm_m2": 19.8, "lowest_plasma_frequency_eV": 1.84, "highest_plasma_frequency_eV": 3.58, "resistivity_times_mean_free_path_along_best_axis_1e-16_ohm_m2": 14.6, "resistivity_times_mean_free_path_along_worst_axis_1e-16_ohm_m2": 42.0}, "structure": {"cell": {"a": 3.901, "b": 3.801, "c": 10.025}, "sites": [["Sc", "1a", 0, 0, 0], ["Sc", "1b", 0, 0.5, 0.2894], ["Sc", "1c", 0.5, 0, 0.5175], ["Sc", "1d", 0.5, 0.5, 0.7843], ["Ni", "1a", 0, 0, 0.7296], ["Ge", "1b", 0, 0.5, 0.5712], ["Ge", "1c", 0.5, 0, 0.2388], ["Ge", "1d", 0.5, 0.5, 0.0643]], "relaxed_in": "r²SCAN", "starting_structure": "a guess, made by putting other elements into a known structure and scaling its cell"}, "ground_state": {"method": "r²SCAN", "program": "dft", "energy_above_hull_meV_per_atom": 118, "magnetic_order": "none"}, "notes_on_the_results": {"notes": ["The plasma frequency is 3.58 eV along b, 2.86 along a and 1.84 along c, with a root mean square of 2.85. On their own k-mesh, these sums have 0.72 states per eV and atom at the Fermi level.", "The resistivity times λ is 14.6 × 10⁻¹⁶ Ω m² along b, 16.7 along a and 42.0 along c, with a harmonic mean of 19.8."]}, "run_times": {"this_property": ["r²SCAN single point with band energies (8 atoms, 288 k-points, bands at 100 k-points): 23 s on 4 vCPUs (AMD EPYC).", "r²SCAN single point with band energies, 4 runs (8 atoms, 288 k-points): from 15 s (bands at 252 k-points) to 22 s (bands at 608 k-points) on 16 vCPUs (AMD EPYC), summing to 75 s.", "BoltzTraP2, band interpolation and Boltzmann transport, 3 runs (8 atoms): from 2 s (7 bands, 100 irreducible k-points) to 4 s (8 bands, 608 irreducible k-points) on 4 vCPUs (AMD EPYC), summing to 9 s.", "Together these used 22 vCPU-minutes."]}}